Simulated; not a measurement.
{"reaction": "AlF3 + AlI3 → AlF2I + AlFI2", "what": "Exchange of ligands in the gas: F on Al changes places with I on the Al of AlI3.", "about": "One reaction of two uncharged molecules in the gas. The first is a precursor for atomic layer or chemical vapour deposition, a fragment of one or the product of its earlier exchanges, and the other a co-reactant, etchant, by-product or radical that it may meet. Such reactions run where doses overlap, and are only analogues of those on a surface. The reaction was listed by rule, so the same pair may react faster in another way, and its molecules may never have been made. Each is taken as a monomer, though some, such as BH3 and many of Al's, dimerise. Formulas show which atoms are joined, and no multiple bonds.", "method": {"program": "PySCF 2.15.1, in Gaussian basis sets with density fitting. Elements beyond Kr have scalar-relativistic core potentials, and lighter ones no relativity.", "search": "The learned potential OrbMol-v2 searched each molecule's shapes, conformers and spins. It sought the path from random guesses with the bonds half made, and by drawing the free molecules together, and followed each saddle down on both sides. Isomers of one complex are taken to interconvert freely.", "structures": "The lowest few forms of each molecule and the lowest path's saddles were relaxed in ωB97X-D3(BJ), in def2-TZVP with def2-SVP on C and H. So were that path's intermediates, and the reactants' complex and the deepest one where the potential binds them by over 34 kJ/mol, in one whole spin. That functional also gave the harmonic vibrations (by finite differences), the dipoles, the Mayer bond orders and the Hirshfeld charges, whose free atoms are spherical, spin-restricted Hartree–Fock ones.", "energies": "Single points on those structures in def2-TZVPD, with no counterpoise correction. ωB97M-V is the main method, and each molecule has the spin that is lowest in it. Open shells are unrestricted, and so is a singlet saddle, pair's complex or molecule with a partly filled d shell, where ωB97X-D3(BJ) finds that lower. Those states were tested for stability only in that functional, from which the others start. The d⁰ molecules of Cr, Ru and Os were tested too, unless a doubt says otherwise, but are taken as open shells only where all four functionals prefer that by 8 kJ/mol or more, since exact exchange favours it. Other singlet molecules are restricted and untested. r²SCAN has no exact exchange, and usually puts barriers too low. Spin–orbit coupling is left out, but for the levels of free O, OH and halogen atoms, which are from separate first-order PBE0 runs in our DFT code.", "CCSD(T)": "On restricted Hartree–Fock orbitals with a frozen core, in def2-TZVPP, plus MP2's change on going to def2-QZVPP. It isn't extrapolated to a complete basis. Transition metals' outer s and p shells, and the d shells of Ga to Br and In to I, are correlated in these valence bases with no counterpoise correction, which overbinds their saddles and complexes (by up to 26 kJ/mol, or 39%, in a few tests in MP2).", "thermal_terms": "Ideal gases at 1 bar, of rigid rotors with unscaled harmonic vibrations, each in one conformer. The entropy of modes under about 100 cm⁻¹ is damped by Grimme's formula. All the methods share these terms.", "rates": "Transition-state theory from the free reactants over each saddle, with Eckart's tunnelling. That is in series with their meeting, as hard spheres 5 Å across, and with the products' parting, by detailed balance with such a meeting (or for a single product, with its falling apart at kT/h). They're forward rates, in the limit of high pressure, with any complex in a steady state. An error of 10 kJ/mol changes one eightfold at 300 °C. The shared entropies' error can be tenfold too, and isn't in the spread."}, "known_errors": ["Against measurements on small molecules, ωB97M-V missed three of our five marks. Its reaction enthalpies are off by 7 kJ/mol on average (8%) in 27 cases with no transition metal, which passed, and by 20 (24%) in 14 with one, which missed. Its 16 rates of abstraction are off threefold on average, which passed. Its 12 other rates are off twentyfold, and their changes between like cases by 106%, which missed. The worst are its only two of transition metals: Ti(NMe2)4 with NH3 is ten million times too slow, for no known reason, and Fe(CO)4 with H2, which changes spin, 20,000 times too fast. Its 20 activation energies are off by 7 kJ/mol (42%), which missed. In that order CCSD(T), which lacks that Ti case, is off by 6%, 16%, elevenfold, eightfold and 21%. Four more cases have no calculated rate. Nearly all the rates are of silanes and germanes, and none is of Mo, W, Ru, Rh or Ir, nor of an exchange between centres, a silylation, an addition to an oxo or a transfer of O.", "In 47 random cases with a rate, most of them small, a separate search from other random starts gave one over ten times higher in 1 (2%), by 300,000 times, and over ten times lower in 2.", "DFT refines only the potential's lowest saddle for a stage, unless that fails. "], "molecules": {"AlF3": {"spin": "singlet", "reacting_bonds": ["Al–F 1.64 Å, order 1.15"], "charges_e": ["Al +0.86"], "dipole_D": 0.0, "symmetry_number": 6}, "AlI3": {"spin": "singlet", "reacting_bonds": ["Al–I 2.43 Å, order 1.29"], "charges_e": ["Al +0.35"], "dipole_D": 0.01, "symmetry_number": 6}, "AlF2I": {"spin": "singlet", "reacting_bonds": ["Al–I 2.41 Å, order 1.28"], "charges_e": ["Al +0.67"], "dipole_D": 1.06, "symmetry_number": 2}, "AlFI2": {"spin": "singlet", "reacting_bonds": ["Al–F 1.64 Å, order 1.14"], "charges_e": ["Al +0.50"], "dipole_D": 0.93, "symmetry_number": 2}}, "reaction_enthalpy_at_298_K_kJ_mol": {"ωB97M-V": 0.8, "PW6B95-D3(BJ)": 4.7, "PBE0-D3(BJ)": 4.9, "r²SCAN-D4": 0.4, "CCSD(T)": 5.3, "range": "4.9 kJ/mol, of values near zero", "signs": "too near zero to tell"}, "of_which_zero_point_kJ_mol": -0.1, "reaction_entropy_at_298_K_J_mol_K": 23.9, "ωB97M-V_reaction_free_energy_at_1_bar_kJ_mol": {"100 °C": -8.4, "200 °C": -11.3, "300 °C": -14.3, "400 °C": -17.3}, "paths": [{"whole_spin": "singlet", "tries": 64, "path": "The lowest found. A lower one may exist.", "stages": [{"no_barrier": "On the potential the free reactants can fall together into an intermediate with both the old and the new bonds with no barrier. ωB97X-D3(BJ) single points at 24 places on that approach, from +1 to -185 kJ/mol over those molecules in their lowest spins, show none over 4 kJ/mol, though one between two of them wouldn't show, and that functional and basis tend to bind more than ωB97M-V does."}, {"no_barrier": "On the potential the free products can fall together into an intermediate with both the old and the new bonds with no barrier. ωB97X-D3(BJ) single points at 23 places on that approach, from +0 to -187 kJ/mol over those molecules in their lowest spins, show none over 4 kJ/mol, though one between two of them wouldn't show, and that functional and basis tend to bind more than ωB97M-V does."}], "lowest_complexes_found": [{"what": "the products' complex", "enthalpy_over_the_free_reactants_at_298_K_kJ_mol": {"ωB97M-V": -181.4, "PW6B95-D3(BJ)": -178.5, "PBE0-D3(BJ)": -174.0, "r²SCAN-D4": -184.5, "range": "10.5 kJ/mol, 6% of their mean size", "signs": "agree"}, "entropy_at_298_K_J_mol_K": -165.1, "parting": ["Al–F 1.81 Å, order 0.62", "Al–I 4.47 Å, order 0.02"], "forming": ["Al–I 2.42 Å, order 1.27", "Al–F 1.82 Å, order 0.60"], "other_bonds_between_the_two": ["F–Al 1.82 Å, order 0.60"], "charge_on_the_first_reactants_atoms_e": -0.08}, {"what": "an intermediate with both the old and the new bonds", "enthalpy_over_the_free_reactants_at_298_K_kJ_mol": {"ωB97M-V": -152.7, "PW6B95-D3(BJ)": -154.7, "PBE0-D3(BJ)": -152.5, "r²SCAN-D4": -154.3, "range": "2.2 kJ/mol, 1% of their mean size", "signs": "agree"}, "entropy_at_298_K_J_mol_K": -159.2, "parting": ["Al–F 1.79 Å, order 0.64", "Al–I 2.62 Å, order 0.73"], "forming": ["Al–I 2.58 Å, order 0.74", "Al–F 1.81 Å, order 0.60"], "charge_on_the_first_reactants_atoms_e": -0.15}]}], "rates": {"no_saddle": "The methods enter only by the reaction's free energy, so their agreement says nothing of the rate's error.", "°C": [100, 200, 300, 400], "log10_rate_constant_cm3_per_molecule_and_s": {"ωB97M-V": [-9.6, -9.6, -9.5, -9.5], "PW6B95-D3(BJ)": [-9.7, -9.6, -9.5, -9.5], "PBE0-D3(BJ)": [-9.7, -9.6, -9.5, -9.5], "r²SCAN-D4": [-9.6, -9.6, -9.5, -9.5], "CCSD(T)": [-9.7, -9.6, -9.6, -9.5], "range": [0.1, 0.0, 0.1, 0.0]}, "ωB97M-V_log10_chance_per_collision": [0.0, 0.0, 0.0, 0.0], "ωB97M-V_limited_at_300_°C_by": "the reactants' meeting, so this is only a ceiling, and the need to line up can make the real rate far lower"}, "doubts": ["Some of these results are doubtful; see the notes after them."], "notes_on_the_results": {"doubts": ["At 100 °C and 1 bar a complex's free energy in ωB97M-V is 111 kJ/mol under both the free reactants' and the products'. So once collisions have cooled it the pair can be held there, and the products may come far more slowly than this rate, which counts only free reactants."]}, "run_times": ["search over shapes, conformers and spins, with the learned potential OrbMol-v2, 4 runs (4 atoms): 13 to 15 s each on 4 vCPUs (AMD EPYC).", "ωB97X-D3(BJ) relaxations and vibrations, and single points in four functionals, in PySCF, 2 runs (4 atoms): 55 to 101 s each on 4 vCPUs (AMD EPYC).", "ωB97X-D3(BJ) relaxations and vibrations, and single points in four functionals, in PySCF, 2 runs (4 atoms): 112 to 127 s each on 8 vCPUs (AMD EPYC).", "search for a reaction's path, with the learned potential OrbMol-v2 (8 atoms): 146 s on 16 vCPUs (AMD EPYC).", "ωB97X-D3(BJ) single points along a path, in PySCF, 2 runs (8 atoms): 529 to 707 s each on 16 vCPUs (AMD EPYC, Intel Xeon).", "ωB97X-D3(BJ) relaxation of a complex, its vibrations, and single points in four functionals, in PySCF, 2 runs (8 atoms): 607 to 824 s each on 16 vCPUs (AMD EPYC).", "CCSD(T) in a triple-zeta basis, and MP2 in that and a quadruple-zeta one, in PySCF (4 atoms): 43 s on 4 vCPUs (AMD EPYC).", "CCSD(T) in a triple-zeta basis, and MP2 in that and a quadruple-zeta one, in PySCF, 3 runs (4 atoms): 117 to 289 s each on 8 vCPUs (AMD EPYC)."]}